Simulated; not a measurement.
{"series": "Slip in L1₂ Pt3Ti", "what_changes": "the fault or slip", "about": "These values are gathered from the members' own records, and the series may have further members that aren't given here. A pair of members is compared in the methods that have both. The methods disagree on it if two put it in opposite orders, each by more than any stated margin, and it's otherwise too close to tell if one is within that margin. Signs are counted likewise. A percentage is null where the mean size is within the margin. Agreement between methods doesn't show that they're right.", "quantities": [{"quantity": "the highest energy on the straight path, in mJ/m²", "methods_and_checks": ["r²SCAN relaxed a member in the DFT code, with plane waves and PAW, and any other functional is a single point on that structure, scaled to its own volume but for HSE06 and TASK. The energy of slip hasn't been checked against measurements."], "members": [{"member": "slip by 1/2[1 -1 0] on (1 1 1)", "r2SCAN": 774.0, "PBEsol": 850.0, "RPBE": 707.0, "LDA": 869.0}, {"member": "slip by 1/2[1 1 0] on (0 0 1)", "r2SCAN": 900.0, "PBEsol": 1015.0, "RPBE": 837.0, "LDA": 1024.0}, {"member": "slip by 1/6[1 1 -2] on (1 1 1)", "note": "r²SCAN gave atoms moments of up to 0.16 μB, though the host isn't a magnet. It tends to overstate metals' magnetism.", "r2SCAN": 610.0, "PBEsol": 593.0, "RPBE": 532.0, "LDA": 607.0}], "agreement": {"margin": 5.0, "all methods": {"on_each_member's_sign": {"agree": 3, "disagree": 0}, "on_each_pair's_order": {"agree": 3, "disagree": 0}}, "PBEsol against r2SCAN": {"on_each_member's_sign": {"agree": 3, "disagree": 0}, "on_each_pair's_order": {"agree": 3, "disagree": 0}, "mean_difference": 58.0, "mean_absolute_difference_as_percent_of_the_mean_size": 9.1, "mean_absolute_difference_in_changes_between_members_as_percent_of_their_mean_size": 45.5}, "RPBE against r2SCAN": {"on_each_member's_sign": {"agree": 3, "disagree": 0}, "on_each_pair's_order": {"agree": 3, "disagree": 0}, "mean_difference": -69.3, "mean_absolute_difference_as_percent_of_the_mean_size": 9.1, "mean_absolute_difference_in_changes_between_members_as_percent_of_their_mean_size": 5.2}, "LDA against r2SCAN": {"on_each_member's_sign": {"agree": 3, "disagree": 0}, "on_each_pair's_order": {"agree": 3, "disagree": 0}, "mean_difference": 72.0, "mean_absolute_difference_as_percent_of_the_mean_size": 9.7, "mean_absolute_difference_in_changes_between_members_as_percent_of_their_mean_size": 43.8}}}]}